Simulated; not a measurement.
{"series": "The cleavage of fluorite-type CoSi2 on (1 1 1), with guests on Si sites, 1 in 4 cells", "what_changes": "the guest", "about": "These values are gathered from the members' own records, and the series may have further members that aren't given here. A pair of members is compared in the methods that have both. The methods disagree on it if two put it in opposite orders, each by more than any stated margin, and it's otherwise too close to tell if one is within that margin. Signs are counted likewise. A percentage is null where the mean size is within the margin. Agreement between methods doesn't show that they're right.", "quantities": [{"quantity": "the change in the relaxed work of separation, in eV for each guest", "methods_and_checks": ["The work of separation is the energy to part the crystal at a cut, per unit area, and so is the sum of the two new faces' energies. The rigid one moves the two sides apart with no atom relaxed, and the traction is its slope with the opening. The relaxed work's change for each guest is the guest's energy on the new face less that in the crystal, which is the segregation energy in Rice and Wang's theory of embrittlement. A negative one weakens the crystal. The number of guests is fixed, as in a fast fracture, and every cell is neutral. r²SCAN relaxed a member in VASP 6.6.1 (a patched build), and any other functional is a single point on its structures, strained to its own lattice but for HSE06 and r²SCAN+rVV10. Values of this sort haven't been checked against measurements."], "members": [{"member": "B", "note": "From either of two starts, a single point for PBEsol's value kept under half the moments of the state that it repeats, so it may be another magnetic state's. From either of two starts, a single point for RPBE's value kept under half the moments of the state that it repeats, so it may be another magnetic state's. r²SCAN gave the host's atoms at the faces moments of up to 0.51 μB, though the crystal isn't a magnet. It tends to overstate metals' magnetism.", "r2SCAN": -0.49, "PBEsol": -0.43, "RPBE": -0.38, "r2SCAN+rVV10": -0.47}, {"member": "C", "note": "From either of two starts, a single point for PBEsol's value kept under half the moments of the state that it repeats, so it may be another magnetic state's. From either of two starts, a single point for RPBE's value kept under half the moments of the state that it repeats, so it may be another magnetic state's. r²SCAN gave the host's atoms at the faces moments of up to 0.81 μB, though the crystal isn't a magnet. It tends to overstate metals' magnetism.", "r2SCAN": -0.73, "PBEsol": -0.54, "RPBE": -0.65, "r2SCAN+rVV10": -0.67}, {"member": "N", "note": "From either of two starts, a single point for PBEsol's value kept under half the moments of the state that it repeats, so it may be another magnetic state's. From either of two starts, a single point for RPBE's value kept under half the moments of the state that it repeats, so it may be another magnetic state's. r²SCAN gave the host's atoms at the faces moments of up to 1.28 μB, though the crystal isn't a magnet. It tends to overstate metals' magnetism.", "r2SCAN": -1.88, "PBEsol": -1.73, "RPBE": -1.83, "r2SCAN+rVV10": -1.84}, {"member": "O", "note": "From either of two starts, a single point for PBEsol's value kept under half the moments of the state that it repeats, so it may be another magnetic state's. From either of two starts, a single point for RPBE's value kept under half the moments of the state that it repeats, so it may be another magnetic state's. r²SCAN gave the host's atoms at the faces moments of up to 0.33 μB, though the crystal isn't a magnet. It tends to overstate metals' magnetism.", "r2SCAN": -1.69, "PBEsol": -1.64, "RPBE": -1.51, "r2SCAN+rVV10": -1.71}, {"member": "F", "r2SCAN": -1.86, "PBEsol": -1.71, "RPBE": -1.7, "r2SCAN+rVV10": -1.86}, {"member": "Al", "r2SCAN": 0.13, "PBEsol": 0.09, "RPBE": 0.19, "r2SCAN+rVV10": 0.11}, {"member": "P", "r2SCAN": -0.84, "PBEsol": -0.74, "RPBE": -0.81, "r2SCAN+rVV10": -0.81}, {"member": "S", "r2SCAN": -1.87, "PBEsol": -1.71, "RPBE": -1.8, "r2SCAN+rVV10": -1.84}, {"member": "Ga", "r2SCAN": -0.38, "PBEsol": -0.39, "RPBE": -0.42, "r2SCAN+rVV10": -0.37}, {"member": "Ge", "r2SCAN": -0.71, "PBEsol": -0.68, "RPBE": -0.73, "r2SCAN+rVV10": -0.67}, {"member": "As", "r2SCAN": -1.41, "PBEsol": -1.31, "RPBE": -1.38, "r2SCAN+rVV10": -1.37}, {"member": "Se", "r2SCAN": -2.36, "PBEsol": -2.12, "RPBE": -2.2, "r2SCAN+rVV10": -2.33}, {"member": "In", "r2SCAN": -1.71, "PBEsol": -1.56, "RPBE": -1.68, "r2SCAN+rVV10": -1.68}, {"member": "Sn", "r2SCAN": -1.84, "PBEsol": -1.72, "RPBE": -1.76, "r2SCAN+rVV10": -1.81}, {"member": "Sb", "r2SCAN": -2.34, "PBEsol": -2.16, "RPBE": -2.19, "r2SCAN+rVV10": -2.3}], "agreement": {"margin": 0.03, "all methods": {"on_each_member's_sign": {"agree": 15, "disagree": 0}, "on_each_pair's_order": {"agree": 94, "disagree": 3, "too_close_to_tell": 8}}, "PBEsol against r2SCAN": {"on_each_member's_sign": {"agree": 15, "disagree": 0}, "on_each_pair's_order": {"agree": 96, "disagree": 0, "too_close_to_tell": 9}, "mean_difference": 0.109, "mean_absolute_difference_as_percent_of_the_mean_size": 8.5, "mean_absolute_difference_in_changes_between_members_as_percent_of_their_mean_size": 10.3}, "RPBE against r2SCAN": {"on_each_member's_sign": {"agree": 15, "disagree": 0}, "on_each_pair's_order": {"agree": 95, "disagree": 1, "too_close_to_tell": 9}, "mean_difference": 0.0753, "mean_absolute_difference_as_percent_of_the_mean_size": 6.2, "mean_absolute_difference_in_changes_between_members_as_percent_of_their_mean_size": 8.8}, "r2SCAN+rVV10 against r2SCAN": {"on_each_member's_sign": {"agree": 15, "disagree": 0}, "on_each_pair's_order": {"agree": 96, "disagree": 0, "too_close_to_tell": 9}, "mean_difference": 0.024, "mean_absolute_difference_as_percent_of_the_mean_size": 2.2, "mean_absolute_difference_in_changes_between_members_as_percent_of_their_mean_size": 2.8}}}, {"quantity": "the change in the peak of the rigid traction, in per cent", "methods_and_checks": ["The work of separation is the energy to part the crystal at a cut, per unit area, and so is the sum of the two new faces' energies. The rigid one moves the two sides apart with no atom relaxed, and the traction is its slope with the opening. The relaxed work's change for each guest is the guest's energy on the new face less that in the crystal, which is the segregation energy in Rice and Wang's theory of embrittlement. A negative one weakens the crystal. The number of guests is fixed, as in a fast fracture, and every cell is neutral. r²SCAN relaxed a member in VASP 6.6.1 (a patched build), and any other functional is a single point on its structures, strained to its own lattice but for HSE06 and r²SCAN+rVV10. Values of this sort haven't been checked against measurements."], "members": [{"member": "B", "note": "From either of two starts, a single point for PBEsol's value kept under half the moments of the state that it repeats, so it may be another magnetic state's. From either of two starts, a single point for RPBE's value kept under half the moments of the state that it repeats, so it may be another magnetic state's. r²SCAN gave the host's atoms at the faces moments of up to 0.51 μB, though the crystal isn't a magnet. It tends to overstate metals' magnetism.", "r2SCAN": 1.2, "PBEsol": 4.7, "RPBE": 4.4, "r2SCAN+rVV10": 0.9}, {"member": "C", "note": "From either of two starts, a single point for PBEsol's value kept under half the moments of the state that it repeats, so it may be another magnetic state's. From either of two starts, a single point for RPBE's value kept under half the moments of the state that it repeats, so it may be another magnetic state's. r²SCAN gave the host's atoms at the faces moments of up to 0.81 μB, though the crystal isn't a magnet. It tends to overstate metals' magnetism.", "r2SCAN": 3.0, "PBEsol": 7.5, "RPBE": 5.9, "r2SCAN+rVV10": 2.8}, {"member": "N", "note": "From either of two starts, a single point for PBEsol's value kept under half the moments of the state that it repeats, so it may be another magnetic state's. From either of two starts, a single point for RPBE's value kept under half the moments of the state that it repeats, so it may be another magnetic state's. r²SCAN gave the host's atoms at the faces moments of up to 1.28 μB, though the crystal isn't a magnet. It tends to overstate metals' magnetism.", "r2SCAN": 2.5, "PBEsol": 5.7, "RPBE": 2.9, "r2SCAN+rVV10": 2.3}, {"member": "O", "note": "From either of two starts, a single point for PBEsol's value kept under half the moments of the state that it repeats, so it may be another magnetic state's. From either of two starts, a single point for RPBE's value kept under half the moments of the state that it repeats, so it may be another magnetic state's. r²SCAN gave the host's atoms at the faces moments of up to 0.33 μB, though the crystal isn't a magnet. It tends to overstate metals' magnetism.", "r2SCAN": -17.1, "PBEsol": -13.7, "RPBE": -15.3, "r2SCAN+rVV10": -16.4}, {"member": "F", "r2SCAN": -16.8, "PBEsol": -13.2, "RPBE": -15.4, "r2SCAN+rVV10": -16.1}, {"member": "Al", "r2SCAN": -2.9, "PBEsol": -2.9, "RPBE": -2.3, "r2SCAN+rVV10": -3.3}, {"member": "P", "r2SCAN": -4.3, "PBEsol": -4.2, "RPBE": -5.3, "r2SCAN+rVV10": -4.4}, {"member": "S", "r2SCAN": -13.8, "PBEsol": -11.5, "RPBE": -13.7, "r2SCAN+rVV10": -13.5}, {"member": "Ga", "r2SCAN": -6.3, "PBEsol": -6.0, "RPBE": -7.0, "r2SCAN+rVV10": -6.5}, {"member": "Ge", "r2SCAN": -6.9, "PBEsol": -7.3, "RPBE": -8.4, "r2SCAN+rVV10": -6.9}, {"member": "As", "r2SCAN": -10.7, "PBEsol": -10.5, "RPBE": -11.9, "r2SCAN+rVV10": -10.6}, {"member": "Se", "r2SCAN": -17.5, "PBEsol": -14.5, "RPBE": -16.6, "r2SCAN+rVV10": -17.1}, {"member": "In", "r2SCAN": -13.5, "PBEsol": -12.5, "RPBE": -13.6, "r2SCAN+rVV10": -13.3}, {"member": "Sn", "r2SCAN": -13.4, "PBEsol": -13.0, "RPBE": -13.3, "r2SCAN+rVV10": -13.1}, {"member": "Sb", "r2SCAN": -14.7, "PBEsol": -13.7, "RPBE": -15.0, "r2SCAN+rVV10": -14.7}], "agreement": {"margin": 1.0, "all methods": {"on_each_member's_sign": {"agree": 14, "disagree": 0, "too_close_to_tell": 1}, "on_each_pair's_order": {"agree": 87, "disagree": 1, "too_close_to_tell": 17}}, "PBEsol against r2SCAN": {"on_each_member's_sign": {"agree": 15, "disagree": 0}, "on_each_pair's_order": {"agree": 87, "disagree": 0, "too_close_to_tell": 18}, "mean_difference": 1.74, "mean_absolute_difference_as_percent_of_the_mean_size": 18.6, "mean_absolute_difference_in_changes_between_members_as_percent_of_their_mean_size": 22.5}, "RPBE against r2SCAN": {"on_each_member's_sign": {"agree": 15, "disagree": 0}, "on_each_pair's_order": {"agree": 93, "disagree": 1, "too_close_to_tell": 11}, "mean_difference": 0.44, "mean_absolute_difference_as_percent_of_the_mean_size": 11.2, "mean_absolute_difference_in_changes_between_members_as_percent_of_their_mean_size": 19.0}, "r2SCAN+rVV10 against r2SCAN": {"on_each_member's_sign": {"agree": 14, "disagree": 0, "too_close_to_tell": 1}, "on_each_pair's_order": {"agree": 96, "disagree": 0, "too_close_to_tell": 9}, "mean_difference": 0.0867, "mean_absolute_difference_as_percent_of_the_mean_size": 2.8, "mean_absolute_difference_in_changes_between_members_as_percent_of_their_mean_size": 4.7}}}]}